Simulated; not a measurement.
{"formula": "La5Zn2Si", "space_group": "I4/mcm", "property": "Bader charges", "method": {"name": "r²SCAN, with Bader's analysis of the density", "program": "our DFT code", "known_error": "In our tests on over 100 crystals, our DFT code's and VASP's mean charges of an element differed by 0.01 e in the median, and by about 0.3 e at most, in perchlorates, where our DFT code's match a calculation with all the electrons."}, "notes": ["Sites are numbered by element in the order of the structure's list, and are given only where an element's atoms differ by 0.05 e or more.", "A Bader charge is not an oxidation state: in a salt it's usually smaller, and in an alloy it also counts how the atoms share the space.", "Our own script averages the atoms' charges, and gives any maximum of the density on a bond between two like atoms of a non-metal or metalloid to those atoms.", "Electrons between the atoms, as in an electride, count as an atom's unless the density has a maximum there."], "caution": "The crystal's structure or ground state is in some doubt; see the notes after the results.", "values": {"mean_charges_e": {"La": 0.92, "Zn": -1.33, "Si": -1.95}, "charges_of_unlike_sites_e": {"La1": 1.11, "La2": 0.88}, "mean_basin_volumes_Å3": {"La": 27.5, "Zn": 28.0, "Si": 34.7}}, "structure": {"cell": {"a": 8.436, "c": 12.825}, "sites": [["La", "4c", 0, 0, 0], ["La", "16l", 0.1673, 0.6673, 0.1544], ["Zn", "8h", 0.3759, 0.8759, 0], ["Si", "4a", 0, 0, 0.25]], "relaxed_in": "r²SCAN", "starting_structure": "a guess, made by putting other elements into another crystal's structure, and relaxing or resizing it with learned potentials"}, "ground_state": {"method": "r²SCAN", "program": "our DFT code", "energy_above_hull_meV_per_atom": 36, "magnetic_order": "none"}, "notes_on_the_results": {"notes": ["The remaining notes are on the crystal's structure and ground state.", "No moments are counted, by the atomic spheres and the net moment, but the run that gives the ground state's energy is spin-polarised, which the real crystal may not be. Its spin density's absolute value adds up to 0.07 μB per atom. Other results here may be for a state without spin."]}, "run_times": {"this_property": ["Our DFT code, r²SCAN single point with Bader charges, 2 runs (16 atoms, 200 k-points, spin-polarised): 65 to 68 s each on 16 vCPUs (AMD EPYC)."]}}